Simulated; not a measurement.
{"property": "migration barrier, by several methods", "host": "LiTaO3", "host_structure": "rhombohedral", "defect": "vacancy of O", "charge": 2, "unpaired_electrons": 0, "definition": "One hop of an atom of O into the fully charged vacancy, over the second shortest distance between two sites of that element (in r²SCAN's perfect crystal, 2.79 Å), counted from the lower of its two ends. It had one elastic band, and no other path or form was sought, so it needn't be the barrier to long-range diffusion. That charge needn't be the stable one. This hop runs at 35° to the c axis, which lies along z.", "in_every_method": "The structures are r²SCAN's, in fixed supercells on the host's r²SCAN lattice, and the other methods' values are at those. A method shares the doubts of those that it builds on. There is no zero-point, thermal or spin–orbit term, and the two functionals have no added dispersion term. The supercells have no spin polarisation. A charged cell has a uniform background, and no correction, which would nearly cancel in a barrier.", "check_against_measurements": "The measured barriers were in cubic halides, LiH, MgO and SrTiO₃, and all but one were under 1 eV, so they say little of other oxides, nitrides or higher charges, whose errors may be several times as large.", "methods": [{"method": "r²SCAN", "program": "dft", "how": "Plane-wave PAW DFT at 520 eV, in 250 sites. The structures were relaxed with Γ alone, and the value is from single points with one mean-value k-point.", "known_error": "It missed 18 measured barriers of vacancies in simple salts and oxides by 0.10 eV on average (at worst 0.34 too low).", "barrier_eV": 1.17, "energies_of_the_band's_images_as_relaxed_eV": [0.0, 0.17, 0.76, 1.17, 0.83, 0.23, 0.0]}, {"method": "HSE06", "program": "dft", "how": "r²SCAN's value, plus the change from r²SCAN to HSE06 in self-consistent single points, in 80 sites at 520 eV with 2×2×2 k-points.", "known_error": "It missed 18 measured barriers of vacancies in simple salts and oxides by 0.12 eV on average (at worst 0.38 too low).", "barrier_eV": 1.11}, {"method": "RPA+ on r²SCAN's orbitals", "program": "dft", "how": "r²SCAN's value, plus the change from r²SCAN to exact exchange with random-phase correlation and a local short-range correction, evaluated once on r²SCAN's orbitals. That is for the whole cell of 80 sites at 500 eV, without the cores' correlation, at the one k-point (½, ½, 0).", "known_error": "It missed 18 measured barriers of vacancies in simple salts and oxides by 0.09 eV on average (at worst 0.33 too low). Another k-point moved its change by up to 0.24 eV in a test with a small gap, and by 0.03 or less in four others.", "barrier_eV": 1.29, "each_run_with_its_scf": ["12.5 minutes on 32 vCPUs, with 18 GiB", "12.8 minutes on 32 vCPUs, with 18 GiB"]}, {"method": "RPA+ on HSE06's orbitals", "program": "dft", "how": "HSE06's value, plus the change from HSE06 to exact exchange with random-phase correlation and a local short-range correction, evaluated once on HSE06's orbitals. That is for the whole cell of 80 sites at 500 eV, without the cores' correlation, at the one k-point (½, ½, 0).", "known_error": "It missed 18 measured barriers of vacancies in simple salts and oxides by 0.09 eV on average (at worst 0.34 too low). Other k-points moved its change by up to 0.05 eV in five hops in Si and Ge.", "barrier_eV": 1.28, "each_run_with_its_scf": ["14.2 minutes on 32 vCPUs, with 27 GiB", "14.8 minutes on 32 vCPUs, with 27 GiB"]}, {"method": "CCSD(T) embedded in RPA+", "program": "dft", "how": "The value in RPA+ on HSE06's orbitals, plus the change when coupled cluster with singles, doubles and perturbative triples replaces it for 94 electrons on and around 9 O, 3 Li and 2 Ta, in the same cell and at the same k-point. It keeps about 8 to 11 virtual natural orbitals for each occupied one, with an MP2 correction for more. The rest of the crystal stays in RPA+.", "known_error": "It missed 18 measured barriers of vacancies in simple salts and oxides by 0.09 eV on average (at worst 0.34 too low). A larger region or more virtual orbitals moved it by up to 0.03 eV in five simple closed-shell hops.", "barrier_eV": 1.24, "each_run_with_its_scf_and_rpa": ["67.6 minutes on 60 vCPUs, with 78 GiB", "132.6 minutes on 60 vCPUs, with 79 GiB"]}], "warnings_in_those_runs": {"correlation_precision": "With these settings, the correlated method runs partly below double precision."}, "structures": {"about": "r²SCAN's places in the smaller cell, in Å, of the atoms near the change, at the minimum and then at the saddle, where like atoms are paired by nearness. A star marks CCSD(T)'s region.", "unit_cell_ang": [[-2.568, 4.449, 0.0], [2.568, 4.449, 0.0], [-2.568, -1.483, -4.601]], "supercell_ang": [[-5.137, 8.897, 0.0], [5.137, 8.897, 0.0], [-5.137, -2.966, -9.201]], "atoms": ["O* 0.00 0.00 0.00 → 0.51 -0.23 -1.07", "Li* -1.64 -0.18 4.07 → -1.62 -0.16 4.83", "Li* -1.61 -0.17 -2.82 → -1.41 -0.14 -1.97", "Ta* 0.77 1.57 -0.99 → 0.90 1.55 -1.10", "Li* 0.89 -1.77 -0.38 → 1.01 -1.89 -0.46", "O* -2.69 -1.83 4.72 → -2.70 -1.78 4.66", "Ta* -1.64 -0.19 1.05 → -1.89 -0.22 1.26", "O* 0.29 -0.25 4.68 → 0.33 -0.24 4.64", "O* -0.67 1.48 -2.24 → -0.72 1.74 -2.22", "O* -0.58 -1.81 -2.19 → -0.78 -1.99 -2.37", "O* -2.63 1.54 4.76 → -2.63 1.56 4.78", "O* -3.56 -0.26 -2.21 → -3.52 -0.27 -2.22", "O* -0.07 -0.36 -4.46 → -0.06 -0.30 -4.47", "O* -1.03 1.23 2.42 → -1.00 1.21 2.33", "O -2.30 1.24 -4.51 → -2.34 1.28 -4.58", "O -3.21 -0.38 2.39 → -3.36 -0.30 2.33", "O -0.69 -1.46 2.36 → -0.65 -1.46 2.19", "O -2.57 -1.48 -4.55 → -2.59 -1.52 -4.63", "O -2.64 1.12 0.09 → -2.50 1.04 -0.04", "O -1.05 -1.70 7.00 → -1.09 -1.57 6.85", "O -2.27 -1.73 0.09 → -2.22 -1.71 0.03", "O 2.45 1.07 -0.01 → 2.55 1.20 0.00", "O -0.62 1.14 6.99 → -0.63 1.16 6.95", "Li 0.92 1.27 2.28 → 0.94 1.32 2.62", "O -3.29 0.18 6.99 → -3.32 0.19 7.01", "O 0.10 2.85 0.12 → 0.13 2.71 0.19", "Ta 0.82 -1.84 -3.66 → 0.77 -1.79 -3.60", "O 2.83 -1.71 0.09 → 2.87 -1.69 0.10", "Ta -1.64 -0.18 -5.85 → -1.60 -0.15 -5.81", "Ta -1.66 2.77 -3.56 → -1.68 2.76 -3.59", "Ta -1.66 2.79 3.35 → -1.68 2.74 3.35", "Ta 0.92 -1.71 3.35 → 0.92 -1.68 3.30", "Ta 0.96 1.25 5.65 → 1.03 1.27 5.67", "Ta -4.22 -1.70 3.32 → -4.28 -1.80 3.39", "O -0.08 2.56 4.68 → -0.06 2.50 4.63", "O 1.95 -0.38 2.41 → 1.92 -0.34 2.35", "Ta -1.63 -0.16 7.95 → -1.60 -0.13 7.96", "O -0.02 -2.94 4.69 → -0.05 -2.91 4.61", "Ta -1.64 -3.16 -1.25 → -1.70 -3.22 -1.25", "Ta -4.21 1.25 -1.25 → -4.20 1.27 -1.29", "Li 0.92 -1.69 6.31 → 0.85 -1.67 6.22", "Li -1.40 2.78 6.19 → -1.41 2.76 6.16", "O -3.19 2.59 -2.18 → -3.23 2.62 -2.24", "Li -1.84 2.85 -0.57 → -1.73 2.79 -0.61"]}, "run_times": ["r²SCAN relaxation of the crystal, in the DFT code (10 atoms): 16 s on 16 vCPUs (AMD EPYC).", "r²SCAN relaxation, in the DFT code, 4 runs (79 to 249 atoms): 17 to 49 s each on 16 vCPUs (AMD EPYC).", "r²SCAN elastic band, in the DFT code, 2 runs (79 to 249 atoms): 50 to 174 s each on 32 vCPUs (AMD EPYC).", "r²SCAN single point, in the DFT code, 4 runs (79 to 249 atoms): 14 to 41 s each on 16 vCPUs (AMD EPYC).", "HSE06 single point, in the DFT code, 2 runs (79 atoms): 78 to 80 s each on 16 vCPUs (AMD EPYC).", "RPA+ single point on r²SCAN's orbitals, in the DFT code, 2 runs (79 atoms): 753 to 769 s each on 32 vCPUs (AMD EPYC).", "RPA+ single point on HSE06's orbitals, in the DFT code, 2 runs (79 atoms): 856 to 891 s each on 32 vCPUs (AMD EPYC).", "CCSD(T) within RPA+ single point on HSE06's orbitals, in the DFT code, 2 runs (79 atoms): 4,057 to 7,957 s each on 60 vCPUs (AMD EPYC, Intel Xeon)."]}